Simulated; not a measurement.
{"material": "I-4 Zr₃Te(100) on Fm-3m MgO(100)", "family": "metals on semiconductors and insulators", "design": {"substrate": "MgO", "film": "Zr3Te", "fit": 1}, "method": "One abrupt interface between two stoichiometric slabs in vacuum, at 0 K, with the film strained to the substrate. The bulk runs that line the slabs up are on that build too, but HSE06's edges are from an earlier one, and keep the places that they have there against the middle of r²SCAN+rVV10's gap. Indices are on the axes of each space group's standard setting. Each crystal was relaxed beforehand in r²SCAN+rVV10 in VASP. The learned potential PET-MAD ranked its faces and endings, and with D3 chose the arrangement, and but for magnetic metals and some other magnets set the film's thinning and inner displacements and each slab's far face, which DFT holds as they are. On earlier builds of our DFT code (PAW, 480 eV, dipole correction), r²SCAN+rVV10 first relaxed up to 6 Å on each side of the interface, and the same atoms of each slab alone, for up to three pairs of endings. The values are those of the pair with the highest work of separation less the cost of its two cuts, which is the potential's less what the bare slabs gain in DFT. Band edges are those of the unstrained bulk crystals in HSE06, plus any spin–orbit shift, lined up by the atoms' potentials in each slab's middle, and followed to the interface along any field there.", "check_against_measurements": {"summary": "The barriers were compared with published measurements on 249 pairs, whatever face was measured and with a pair's two barriers related by its measured gap, and were 0.45 eV off for electrons and 0.53 for holes (root mean square), with the largest misses on wide gaps. Their differences between two substrates under one metal beat predicting none, though for electrons only narrowly without the gaps of over 5 eV, but those between two metals on one substrate didn't: they were 0.44 eV off against 0.38, though 70% of those measured at 0.2 eV or more had the right sign. The works were compared with those of 62 pairs, mostly from liquid drops on ceramics or glass and then raised by 28% (the median by which the solid metals' calculated surface energies exceed their liquids' measured surface tensions), and were 0.76 J/m² too high on average, most of all on nitrides, SiC and diamond, and their differences were worse than predicting none (1.04 against 0.54 J/m²). The dipole is unchecked. Where two metals' barriers were calculated to differ by 0.65 eV or more, the measured difference was typically a third of that, so a ranking of metals is the calculation's, and may not hold in real contacts. The 25 electron barriers that were calculated at 0.6 eV or less, with 1.5 eV or more for holes, were 0.5 eV too low on average. About a fifth of the library was added after this comparison: most of its magnets, ordered alloys and semimetals, every crystal of over 24 atoms, and those with Pr, Nd or a noble gas. Eleven electron barriers with those metals, seven of them Cr's, were then 0.77 eV off, or 0.43 without Cr on BN, which was 2.2 eV too low. Three more were stopped unfinished.", "properties": {"electron barrier": {"bar": "missed, with an error in a change of substrate of 0.63 eV, against a bar of 0.40 and 1.31 for predicting no change", "least_change_taken_as_resolved": "0.65 eV"}, "hole barrier": {"bar": "missed, with an error in a change of substrate of 0.80 eV, against a bar of 0.40 and 1.71 for predicting no change", "least_change_taken_as_resolved": "0.8 eV"}}, "failed": {"a barrier's change between two metals on one substrate": "an error of 0.44 eV, against a bar of 0.40 and 0.38 for predicting no change", "work of separation": "an error in a change of 1.04 J/m², against a bar of 0.45 and 0.54 for predicting no change"}}, "known_limit": "Against measurements of liquid metals on crystals with a gap, this method's works of separation did worse than predicting no change. They are those of ideal, clean faces, and can be many times the measured ones, above all on diamond, SiC and nitrides. Our DFT code often warns that a k-mesh, which is shifted off Γ, lacks the crystal's symmetry. For 107 bulk crystals with that warning, the HSE06 gaps were within 0.1 eV of VASP's. Its effect on the slabs is untested.", "warnings": ["Nothing tests how far the two crystals would react in time, or whether this interface could be grown. Other faces, endings or oxygen contents can give very different values."], "caution": "Some of these results are doubtful; see the notes after them.", "substrate": {"formula": "MgO", "space_group": "Fm-3m", "lattice_lengths_A": [4.185, 4.185, 4.185], "face": "(100)", "cells_in_the_ending": 1, "outer_planes_before_relaxing": "MgO, MgO at 2.1 Å", "on_the_relaxed_bare_face": "each element's outermost atom lies at a depth of 0.0 Å for O and 0.0 Å for Mg", "hse06_gap_eV": 6.69, "r2scan_rvv10_gap_without_spin_orbit_coupling_eV": 5.79, "spin_orbit_coupling_included": false, "bare_ionisation_energy_eV": 6.28, "bare_electron_affinity_eV": -0.41}, "film": {"formula": "Zr3Te", "space_group": "I-4", "lattice_lengths_A": [11.365, 11.365, 5.649], "face": "(100)", "cells_in_the_ending": 1, "outer_planes_before_relaxing": "Zr₂, ZrTe at 0.9 Å, ZrTe at 1.5 Å, Zr₂ at 2.2 Å", "on_the_relaxed_bare_face": "each element's outermost atom lies at a depth of 0.0 Å for Zr and 0.2 Å for Te", "note": "The lattice lengths are the unstrained crystal's, and the bare levels the strained film's.", "bare_work_function_eV": 3.26}, "fit": "1 cell of Zr₃Te(100) on 8 of MgO(100), with [001] along [011], in 70.0 Å² and 192 atoms; the film is strained by +4.8% and +4.1% in the plane and −3.9% along its normal", "values": {"electron_barrier_eV": 2.12, "hole_barrier_eV": 4.57, "work_of_separation_J_per_m2": 0.94, "shortest_distance_across_A": 2.25, "interface_dipole_eV": 1.56}, "standard_errors": {}, "definitions": {"electron_barrier_eV": "The substrate's conduction edge less the Fermi level.", "hole_barrier_eV": "The Fermi level less the substrate's valence edge.", "work_of_separation_J_per_m2": "The energy to part the interface into two relaxed slabs, with the film still strained.", "shortest_distance_across_A": "The shortest distance between an atom of the substrate and one of the film.", "interface_dipole_eV": "How far joining raises the film's levels against the substrate's, from where a common vacuum level puts them."}, "search": ["the learned potential PET-MAD, with D3's dispersion, relaxed 30 placings of 3 pairs of endings, and has a work of separation of 0.96 J/m² for this one", "MgO ends, before relaxing and in one cell of its face, in MgO, MgO at 2.1 Å", "Zr₃Te ends, before relaxing and in one cell of its face, in Zr₂, ZrTe at 0.9 Å, ZrTe at 1.5 Å, Zr₂ at 2.2 Å"], "other_endings": ["in the same DFT with Zr₃Te ending in Zr, ZrTe at 0.7 Å, Zr at 0.9 Å, ZrTe at 1.6 Å, which ranks 0.06 J/m² behind: electron barrier 2.21 eV, hole barrier 4.48 eV, dipole +1.43 eV and work of separation 0.87 J/m², with a bare work function of 3.22 eV for Zr₃Te and Zr–O nearest across (its joined cell's furthest atom, of Zr, moved 0.68 Å)", "in the same DFT with Zr₃Te ending in ZrTe, Zr at 0.8 Å, Zr₂ at 1.4 Å, ZrTe at 2.1 Å, which ranks 0.17 J/m² behind: electron barrier 2.25 eV, hole barrier 4.44 eV, dipole +1.75 eV and work of separation 0.85 J/m², with a bare work function of 3.59 eV for Zr₃Te and Zr–O nearest across (its joined cell's furthest atom, of Te, moved 1.47 Å; less sure, for a rearranged joined cell)"], "bonding": "shortest distance across 2.25 Å (Zr–O, the film's atom first); contacts within 1.17 times their covalent radii and 0.7 Å of both atoms' shortest: Zr–O 4.3 per nm² at 2.25–2.28 Å, Te–Mg 2.9 per nm² at 3.14–3.23 Å, Zr–Mg 1.4 per nm² at 3.56 Å", "structure": {"cell_A": [[5.918, 0.0, 0.0], [0.0, 11.836, 0.0], [0.0, 0.0, 48.0]], "symbols": "Mg O Mg O Mg O Mg O Mg O Mg O Mg O Mg O Mg O Mg O Mg O Mg O Mg O Mg O Mg O Mg O Mg O Mg O Mg O Mg O Mg O Mg O Mg O Mg O Mg O Mg O Mg O Mg O Mg O Mg O Mg O Mg O Mg O Mg O Mg O Mg O Mg O Mg O Mg O Mg O Mg O Mg O Mg O Mg O Mg O Mg O Mg O Mg O Mg O Mg O Mg O Mg O Mg O Mg O Mg O Mg O Mg O Mg O Mg O Mg O Mg O Mg O Mg O Mg O Mg O Mg O Mg O Mg O Mg O Mg O Mg O Mg O Zr Zr Te Zr Zr Te Zr Zr Zr Zr Te Zr Zr Te Zr Zr Zr Zr Te Zr Zr Te Zr Zr Zr Zr Te Zr Zr Te Zr Zr Zr Zr Te Zr Zr Te Zr Zr Zr Zr Te Zr Zr Te Zr Zr", "substrate_atoms": 144, "positions_from_the_learned_potential_A": [[5.92, 11.84, 6.87], [1.48, 1.48, 6.85], [1.48, 1.48, 8.96], [5.92, 11.84, 8.98], [2.96, 2.96, 11.05], [1.48, 1.48, 11.07], [1.48, 1.48, 13.15], [0.0, 2.96, 13.15], [0.0, 0.0, 15.24], [1.48, 1.48, 15.24], [1.48, 1.48, 17.34], [2.96, 0.0, 17.34], [5.92, 0.0, 19.43], [1.48, 1.48, 19.42], [1.49, 1.48, 21.54], [0.01, 11.83, 21.52], [5.88, 0.05, 23.72], [1.5, 1.47, 23.59], [5.92, 2.96, 6.87], [1.48, 4.44, 6.85], [1.48, 4.44, 8.96], [5.92, 2.96, 8.98], [2.96, 5.92, 11.05], [1.48, 4.44, 11.07], [1.48, 4.44, 13.15], [0.0, 5.92, 13.15], [0.0, 2.96, 15.24], [1.48, 4.44, 15.24], [1.48, 4.44, 17.34], [2.96, 2.96, 17.34], [0.0, 2.96, 19.43], [1.48, 4.44, 19.43], [1.49, 4.42, 21.52], [0.0, 2.96, 21.51], [0.04, 2.92, 23.67], [1.5, 4.41, 23.55], [5.92, 5.92, 6.87], [1.48, 7.4, 6.85], [1.48, 7.4, 8.96], [5.92, 5.92, 8.98], [2.96, 8.88, 11.05], [1.48, 7.4, 11.07], [1.48, 7.4, 13.15], [0.0, 8.88, 13.15], [0.0, 5.92, 15.24], [1.48, 7.4, 15.24], [1.48, 7.4, 17.34], [2.96, 5.92, 17.34], [0.0, 5.91, 19.43], [1.48, 7.39, 19.43], [1.48, 7.39, 21.5], [5.9, 5.92, 21.53], [0.08, 5.92, 23.65], [1.5, 7.39, 23.51], [5.92, 8.88, 6.87], [1.48, 10.36, 6.85], [1.48, 10.36, 8.96], [5.92, 8.88, 8.98], [2.96, 11.84, 11.05], [1.48, 10.36, 11.07], [1.48, 10.36, 13.15], [5.92, 11.84, 13.15], [0.0, 8.88, 15.24], [1.48, 10.36, 15.24], [1.48, 10.36, 17.34], [2.96, 8.88, 17.34], [5.92, 8.88, 19.43], [1.47, 10.35, 19.42], [1.46, 10.37, 21.5], [5.91, 8.88, 21.53], [5.89, 8.86, 23.63], [1.44, 10.32, 23.82], [2.96, 11.84, 6.87], [4.44, 1.48, 6.85], [4.44, 1.48, 8.96], [2.96, 11.84, 8.98], [5.92, 2.96, 11.05], [4.44, 1.48, 11.07], [4.44, 1.48, 13.15], [2.96, 2.96, 13.15], [2.96, 0.0, 15.24], [4.44, 1.48, 15.24], [4.44, 1.48, 17.34], [5.92, 0.0, 17.34], [2.96, 0.0, 19.43], [4.44, 1.47, 19.42], [4.44, 1.48, 21.53], [2.94, 11.82, 21.52], [2.99, 0.04, 23.69], [4.44, 1.5, 23.58], [2.96, 2.96, 6.87], [4.44, 4.44, 6.85], [4.44, 4.44, 8.96], [2.96, 2.96, 8.98], [5.92, 5.92, 11.05], [4.44, 4.44, 11.07], [4.44, 4.44, 13.15], [2.96, 5.92, 13.15], [2.96, 2.96, 15.24], [4.44, 4.44, 15.24], [4.44, 4.44, 17.34], [5.92, 2.96, 17.34], [2.97, 2.96, 19.44], [4.44, 4.44, 19.42], [4.46, 4.42, 21.54], [2.98, 2.97, 21.52], [2.97, 2.94, 23.67], [4.5, 4.44, 23.76], [2.96, 5.92, 6.87], [4.44, 7.4, 6.85], [4.44, 7.4, 8.96], [2.96, 5.92, 8.98], [5.92, 8.88, 11.05], [4.44, 7.4, 11.07], [4.44, 7.4, 13.15], [2.96, 8.88, 13.15], [2.96, 5.92, 15.24], [4.44, 7.4, 15.24], [4.44, 7.4, 17.34], [5.92, 5.92, 17.34], [2.97, 5.91, 19.43], [4.44, 7.4, 19.42], [4.43, 7.4, 21.5], [2.99, 5.91, 21.53], [2.93, 5.87, 23.62], [4.4, 7.44, 23.73], [2.96, 8.88, 6.87], [4.44, 10.36, 6.85], [4.44, 10.36, 8.96], [2.96, 8.88, 8.98], [5.92, 11.84, 11.05], [4.44, 10.36, 11.07], [4.44, 10.36, 13.15], [2.96, 11.84, 13.15], [2.96, 8.88, 15.24], [4.44, 10.36, 15.24], [4.44, 10.36, 17.34], [5.92, 8.88, 17.34], [2.96, 8.88, 19.42], [4.44, 10.36, 19.42], [4.43, 10.38, 21.52], [2.95, 8.89, 21.51], [2.92, 8.91, 23.6], [4.41, 10.36, 23.55], [5.69, 8.33, 41.15], [1.14, 5.7, 40.66], [2.69, 8.36, 40.96], [4.41, 0.28, 40.47], [1.14, 10.71, 39.78], [5.34, 3.27, 40.05], [4.24, 6.23, 39.54], [2.42, 3.08, 39.06], [4.39, 9.7, 38.64], [1.12, 7.52, 38.4], [2.85, 0.32, 37.93], [5.81, 1.11, 37.9], [5.88, 4.55, 37.33], [2.91, 5.29, 37.15], [0.97, 9.97, 36.64], [4.45, 7.73, 36.36], [2.62, 2.6, 36.02], [4.33, 11.34, 35.5], [5.58, 2.37, 35.26], [1.22, 6.64, 35.21], [4.18, 4.94, 34.45], [2.62, 9.22, 34.4], [1.38, 0.25, 34.17], [5.58, 8.99, 33.64], [1.5, 3.83, 33.26], [3.92, 1.6, 32.99], [5.86, 6.24, 32.45], [2.92, 7.03, 32.4], [2.91, 10.48, 31.79], [5.86, 11.27, 31.75], [3.93, 4.06, 31.21], [1.49, 1.85, 30.94], [5.54, 8.56, 30.62], [1.35, 5.42, 30.03], [2.56, 8.32, 29.86], [4.2, 0.75, 29.76], [1.26, 10.97, 29.01], [5.59, 3.31, 28.92], [4.27, 6.18, 28.8], [2.66, 3.01, 28.19], [4.33, 9.76, 27.87], [0.87, 7.69, 27.6], [2.98, 0.45, 26.87], [0.0, 1.08, 27.04], [5.24, 4.64, 26.38], [2.35, 5.38, 26.58], [1.16, 10.15, 26.08], [4.26, 7.49, 25.95]], "relaxed_positions_A": [[5.92, 11.84, 6.87], [1.48, 1.48, 6.85], [1.48, 1.48, 8.96], [5.92, 11.84, 8.98], [2.96, 2.96, 11.05], [1.48, 1.48, 11.07], [1.48, 1.48, 13.15], [0.0, 2.96, 13.15], [0.0, 0.0, 15.24], [1.48, 1.48, 15.24], [1.48, 1.48, 17.34], [2.96, 0.0, 17.34], [5.92, 0.0, 19.44], [1.48, 1.48, 19.44], [1.49, 1.47, 21.55], [0.01, 11.82, 21.53], [5.88, 0.03, 23.68], [1.5, 1.46, 23.59], [5.92, 2.96, 6.87], [1.48, 4.44, 6.85], [1.48, 4.44, 8.96], [5.92, 2.96, 8.98], [2.96, 5.92, 11.05], [1.48, 4.44, 11.07], [1.48, 4.44, 13.15], [0.0, 5.92, 13.15], [0.0, 2.96, 15.24], [1.48, 4.44, 15.24], [1.48, 4.44, 17.34], [2.96, 2.96, 17.34], [0.01, 2.95, 19.44], [1.49, 4.44, 19.44], [1.5, 4.41, 21.55], [-0.0, 2.97, 21.54], [0.06, 2.9, 23.67], [1.51, 4.41, 23.59], [5.92, 5.92, 6.87], [1.48, 7.4, 6.85], [1.48, 7.4, 8.96], [5.92, 5.92, 8.98], [2.96, 8.88, 11.05], [1.48, 7.4, 11.07], [1.48, 7.4, 13.15], [0.0, 8.88, 13.15], [0.0, 5.92, 15.24], [1.48, 7.4, 15.24], [1.48, 7.4, 17.34], [2.96, 5.92, 17.34], [0.0, 5.91, 19.44], [1.48, 7.39, 19.44], [1.48, 7.39, 21.52], [5.9, 5.91, 21.56], [0.11, 5.95, 23.66], [1.5, 7.4, 23.53], [5.92, 8.88, 6.87], [1.48, 10.36, 6.85], [1.48, 10.36, 8.96], [5.92, 8.88, 8.98], [2.96, 11.84, 11.05], [1.48, 10.36, 11.07], [1.48, 10.36, 13.15], [5.92, 11.84, 13.15], [0.0, 8.88, 15.24], [1.48, 10.36, 15.24], [1.48, 10.36, 17.34], [2.96, 8.88, 17.34], [5.91, 8.88, 19.43], [1.48, 10.35, 19.43], [1.47, 10.37, 21.51], [5.91, 8.87, 21.54], [5.88, 8.85, 23.63], [1.44, 10.33, 23.85], [2.96, 11.84, 6.87], [4.44, 1.48, 6.85], [4.44, 1.48, 8.96], [2.96, 11.84, 8.98], [5.92, 2.96, 11.05], [4.44, 1.48, 11.07], [4.44, 1.48, 13.15], [2.96, 2.96, 13.15], [2.96, 0.0, 15.24], [4.44, 1.48, 15.24], [4.44, 1.48, 17.34], [5.92, 0.0, 17.34], [2.96, 0.0, 19.44], [4.44, 1.48, 19.44], [4.44, 1.48, 21.55], [2.94, 11.82, 21.53], [3.0, 0.03, 23.7], [4.45, 1.49, 23.61], [2.96, 2.96, 6.87], [4.44, 4.44, 6.85], [4.44, 4.44, 8.96], [2.96, 2.96, 8.98], [5.92, 5.92, 11.05], [4.44, 4.44, 11.07], [4.44, 4.44, 13.15], [2.96, 5.92, 13.15], [2.96, 2.96, 15.24], [4.44, 4.44, 15.24], [4.44, 4.44, 17.34], [5.92, 2.96, 17.34], [2.97, 2.95, 19.44], [4.45, 4.44, 19.43], [4.46, 4.42, 21.52], [2.99, 2.97, 21.55], [2.95, 2.91, 23.73], [4.54, 4.42, 23.95], [2.96, 5.92, 6.87], [4.44, 7.4, 6.85], [4.44, 7.4, 8.96], [2.96, 5.92, 8.98], [5.92, 8.88, 11.05], [4.44, 7.4, 11.07], [4.44, 7.4, 13.15], [2.96, 8.88, 13.15], [2.96, 5.92, 15.24], [4.44, 7.4, 15.24], [4.44, 7.4, 17.34], [5.92, 5.92, 17.34], [2.97, 5.91, 19.44], [4.44, 7.39, 19.44], [4.43, 7.39, 21.53], [3.0, 5.9, 21.56], [2.92, 5.88, 23.67], [4.4, 7.42, 23.75], [2.96, 8.88, 6.87], [4.44, 10.36, 6.85], [4.44, 10.36, 8.96], [2.96, 8.88, 8.98], [5.92, 11.84, 11.05], [4.44, 10.36, 11.07], [4.44, 10.36, 13.15], [2.96, 11.84, 13.15], [2.96, 8.88, 15.24], [4.44, 10.36, 15.24], [4.44, 10.36, 17.34], [5.92, 8.88, 17.34], [2.96, 8.88, 19.43], [4.44, 10.35, 19.43], [4.43, 10.37, 21.53], [2.95, 8.88, 21.52], [2.93, 8.91, 23.59], [4.42, 10.35, 23.56], [5.68, 8.44, 41.19], [1.12, 5.81, 40.7], [2.68, 8.47, 41.0], [4.39, 0.4, 40.51], [1.12, 10.83, 39.82], [5.33, 3.39, 40.09], [4.22, 6.35, 39.58], [2.4, 3.19, 39.1], [4.37, 9.81, 38.67], [1.1, 7.64, 38.44], [2.83, 0.44, 37.97], [5.79, 1.23, 37.94], [5.87, 4.67, 37.36], [2.89, 5.41, 37.19], [0.95, 10.09, 36.68], [4.44, 7.84, 36.4], [2.61, 2.71, 36.06], [4.32, 11.46, 35.54], [5.56, 2.48, 35.3], [1.2, 6.76, 35.25], [4.16, 5.06, 34.49], [2.6, 9.33, 34.43], [1.36, 0.36, 34.2], [5.57, 9.11, 33.68], [1.48, 3.94, 33.3], [3.9, 1.72, 33.03], [5.84, 6.35, 32.49], [2.9, 7.14, 32.44], [2.9, 10.59, 31.83], [5.84, 11.38, 31.79], [3.91, 4.18, 31.25], [1.48, 1.96, 30.97], [5.44, 8.73, 30.61], [1.32, 5.5, 30.04], [2.48, 8.44, 29.9], [4.18, 0.83, 29.77], [1.23, 11.1, 29.06], [5.52, 3.42, 28.9], [4.18, 6.29, 28.85], [2.61, 3.09, 28.21], [4.26, 9.86, 27.91], [0.78, 7.79, 27.66], [2.93, 0.55, 26.88], [-0.03, 1.17, 27.06], [4.94, 4.66, 26.18], [2.16, 5.44, 26.69], [1.22, 10.2, 26.09], [4.15, 7.47, 26.0]], "largest_force_eV_per_A": 0.044}, "notes_on_the_results": {"warnings": [""]}, "run_times": ["structure search with the learned potential PET-MAD and D3 (192 atoms): 269 s on 16 vCPUs (AMD EPYC).", "r²SCAN+rVV10 potentials and edges of a bulk crystal in our DFT code (2 atoms): 6 s on 16 vCPUs (Intel Xeon).", "HSE06 band edges of a bulk crystal in our DFT code (2 atoms): 4 s on 16 vCPUs (AMD EPYC).", "r²SCAN+rVV10 relaxation of a slab in our DFT code, 2 runs (192 atoms): 3,069 to 5,439 s each on 16 vCPUs (AMD EPYC).", "r²SCAN+rVV10 single point of a slab in our DFT code (192 atoms): 1,222 s on 60 vCPUs (AMD EPYC).", "r²SCAN+rVV10 relaxation of a slab in our DFT code, 6 runs (48 to 192 atoms): 85 to 1,060 s each on 16 vCPUs (AMD EPYC, Intel Xeon).", "r²SCAN+rVV10 single point of a slab in our DFT code, 4 runs (48 to 144 atoms): 64 to 132 s each on 16 vCPUs (AMD EPYC, Intel Xeon).", "r²SCAN+rVV10 single point of a slab in our DFT code, 2 runs (192 atoms): 243 to 292 s each on 60 vCPUs (AMD EPYC).", "r²SCAN+rVV10 single point of a slab in our DFT code, 4 runs (192 atoms): 367 to 1,427 s each on 32 vCPUs (AMD EPYC, Intel Xeon).", "r²SCAN+rVV10 single point of a slab in our DFT code, 4 runs (48 to 144 atoms): 103 to 314 s each on 16 vCPUs (AMD EPYC, Intel Xeon).", "potentials and band edges of a bulk crystal in our DFT code, in r²SCAN+rVV10 (2 atoms): 6 s on 16 vCPUs (AMD EPYC).", "r²SCAN+rVV10 relaxation of a slab in our DFT code (192 atoms): 463 s on 32 vCPUs (Intel Xeon).", "HSE06 band edges of MgO, at listed points and over the zone, in our DFT code (2 atoms): 10 s on 16 vCPUs (Intel Xeon)."]}